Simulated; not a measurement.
{"reaction": "Cu(iPr-amd) + H → Cu(CH3CH(CH2)NC(CH3)NCH(CH3)CH3) + H2", "what": "Abstraction in the gas: H takes H from C.", "abbreviations": {"iPr-amd": "N,N'-diisopropylacetamidinate, C8H17N2"}, "about": "One reaction of two uncharged molecules in the gas. The first is a precursor for atomic layer or chemical vapour deposition, a fragment of one or the product of its earlier exchanges, and the other a co-reactant, etchant, by-product or radical that it may meet. Such reactions run where doses overlap, and are only analogues of those on a surface. The reaction was listed by rule, so the same pair may react faster in another way, and its molecules may never have been made. Each is taken as a monomer, though some, such as BH3 and many of Al's, dimerise. Formulas show which atoms are joined, and no multiple bonds.", "method": {"program": "PySCF 2.15.1, in Gaussian basis sets with density fitting. Elements beyond Kr have scalar-relativistic core potentials, and lighter ones no relativity.", "search": "The learned potential OrbMol-v2 searched each molecule's shapes, conformers and spins. It sought the path from random guesses with the bonds half made, and by drawing the free molecules together, and followed each saddle down on both sides. Isomers of one complex are taken to interconvert freely.", "structures": "The lowest few forms of each molecule and the lowest path's saddles were relaxed in ωB97X-D3(BJ), in def2-TZVP with def2-SVP on C and H. So were that path's intermediates, and the reactants' complex and the deepest one where the potential binds them by over 34 kJ/mol, in one whole spin. That functional also gave the harmonic vibrations (by finite differences), the dipoles, the Mayer bond orders and the Hirshfeld charges, whose free atoms are spherical, spin-restricted Hartree–Fock ones.", "energies": "Single points on those structures in def2-TZVPD, with no counterpoise correction. ωB97M-V is the main method, and each molecule has the spin that is lowest in it. Open shells are unrestricted, and so is a singlet saddle, pair's complex or molecule with a partly filled d shell, where ωB97X-D3(BJ) finds that lower. Those states were tested for stability only in that functional, from which the others start. The d⁰ molecules of Cr, Ru and Os were tested too, unless a doubt says otherwise, but are taken as open shells only where all four functionals prefer that by 8 kJ/mol or more, since exact exchange favours it. Other singlet molecules are restricted and untested. r²SCAN has no exact exchange, and usually puts barriers too low. Spin–orbit coupling is left out, but for the levels of free O, OH and halogen atoms, which are from separate first-order PBE0 runs in our DFT code.", "thermal_terms": "Ideal gases at 1 bar, of rigid rotors with unscaled harmonic vibrations, each in one conformer. The entropy of modes under about 100 cm⁻¹ is damped by Grimme's formula. All the methods share these terms.", "rates": "Transition-state theory from the free reactants over each saddle, with Eckart's tunnelling. That is in series with their meeting, as hard spheres 5 Å across, and with the products' parting, by detailed balance with such a meeting (or for a single product, with its falling apart at kT/h). They're forward rates, in the limit of high pressure, with any complex in a steady state. An error of 10 kJ/mol changes one eightfold at 300 °C. The shared entropies' error can be tenfold too, and isn't in the spread."}, "known_errors": ["Against measurements on small molecules, ωB97M-V missed three of our five marks. Its reaction enthalpies are off by 7 kJ/mol on average (8%) in 27 cases with no transition metal, which passed, and by 20 (24%) in 14 with one, which missed. Its 16 rates of abstraction are off threefold on average, which passed. Its 12 other rates are off twentyfold, and their changes between like cases by 106%, which missed. The worst are its only two of transition metals: Ti(NMe2)4 with NH3 is ten million times too slow, for no known reason, and Fe(CO)4 with H2, which changes spin, 20,000 times too fast. Its 20 activation energies are off by 7 kJ/mol (42%), which missed. In that order CCSD(T), which lacks that Ti case, is off by 6%, 16%, elevenfold, eightfold and 21%. Four more cases have no calculated rate. Nearly all the rates are of silanes and germanes, and none is of Mo, W, Ru, Rh or Ir, nor of an exchange between centres, a silylation, an addition to an oxo or a transfer of O.", "In 47 random cases with a rate, most of them small, a separate search from other random starts gave one over ten times higher in 1 (2%), by 300,000 times, and over ten times lower in 2.", "DFT refines only the potential's lowest saddle for a stage, unless that fails. "], "molecules": {"Cu(iPr-amd)": {"spin": "singlet", "reacting_bonds": ["C–H 1.10 Å, order 0.97"], "charges_e": ["Cu +0.36", "C -0.13"], "dipole_D": 0.46, "symmetry_number": 2}, "H": {"spin": "doublet", "dipole_D": 0.0, "symmetry_number": 1}, "Cu(CH3CH(CH2)NC(CH3)NCH(CH3)CH3)": {"spin": "doublet", "charges_e": ["Cu +0.43"], "dipole_D": 2.92, "symmetry_number": 1}, "H2": {"spin": "singlet", "reacting_bonds": ["H–H 0.76 Å, order 1.00"], "dipole_D": 0.0, "symmetry_number": 2}}, "of_which_zero_point_kJ_mol": -6.8, "reaction_entropy_at_298_K_J_mol_K": 11.1, "paths": [{"whole_spin": "doublet", "tries": 224, "path": "The lowest found. A lower one may exist.", "stages": [{"saddle_between": "the reactants' complex and the products' complex, by descents on the potential, whose saddle is like this one", "imaginary_mode_cm-1": "1512i", "enthalpy_over_the_free_reactants_at_298_K_kJ_mol": {"ωB97M-V": 14.4, "PW6B95-D3(BJ)": 4.0, "PBE0-D3(BJ)": -5.9, "r²SCAN-D4": -56.1, "range": "70.5 kJ/mol, 351% of their mean size", "signs": "differ"}, "of_which_zero_point_kJ_mol": -0.8, "entropy_at_298_K_J_mol_K": -103.8, "parting": ["C–H 1.65 Å, order 0.28"], "forming": ["H–H 1.09 Å, order 0.32"], "other_bonds_between_the_two": ["Cu–H 1.59 Å, order 0.55"], "charge_on_the_first_reactants_atoms_e": 0.11, "spin_on_them": 0.95, "structure_Å": "Cu 0.00 0.00 0.00; C -3.27 -1.95 -0.21; H -3.19 -2.46 -1.19; H -3.54 -2.71 0.54; H -4.09 -1.22 -0.26; C -1.98 -1.28 0.18; N -0.81 -1.88 0.24; C -0.61 -3.30 -0.01; H -1.55 -3.85 0.16; C -0.18 -3.52 -1.46; H -0.95 -3.16 -2.16; H 0.00 -4.58 -1.67; H 0.74 -2.95 -1.66; C 0.44 -3.84 0.96; H 0.11 -3.69 2.01; H 0.62 -4.91 0.80; H 1.39 -3.30 0.83; N -1.90 0.03 0.52; C -2.51 1.10 -0.29; H -3.34 0.72 -0.91; C -3.04 2.19 0.63; H -3.45 3.03 0.05; H -2.22 2.57 1.27; H -3.82 1.79 1.29; C -1.37 1.59 -1.20; H -1.36 1.17 -2.21; H -1.18 2.67 -1.18; H 0.22 1.25 -0.90; H 1.17 0.74 -0.76"}], "lowest_complexes_found": [{"what": "the reactants' complex", "enthalpy_over_the_free_reactants_at_298_K_kJ_mol": {"ωB97M-V": -183.1, "PW6B95-D3(BJ)": -186.7, "PBE0-D3(BJ)": -191.8, "r²SCAN-D4": -227.6, "range": "44.5 kJ/mol, 23% of their mean size", "signs": "agree"}, "entropy_at_298_K_J_mol_K": -97.3, "parting": ["C–H 1.10 Å, order 0.96"], "forming": ["H–H 2.82 Å, order 0.00"], "other_bonds_between_the_two": ["Cu–H 1.51 Å, order 0.90"], "charge_on_the_first_reactants_atoms_e": 0.23, "spin_on_them": 0.9}]}], "rates": {"°C": [100, 200, 300, 400], "log10_rate_constant_cm3_per_molecule_and_s": {"ωB97M-V": [-13.2, -12.9, -12.6, -12.3], "PW6B95-D3(BJ)": [-11.9, -11.8, -11.7, -11.6], "PBE0-D3(BJ)": [-11.0, -11.0, -11.0, -11.0], "r²SCAN-D4": [-8.7, -8.6, -8.6, -8.5], "range": [4.5, 4.3, 4.0, 3.8]}, "ωB97M-V_log10_chance_per_collision": [-4.6, -4.3, -4.0, -3.8], "ωB97M-V_limited_at_300_°C_by": "a saddle", "ωB97M-V_tunnelling_factor_at_the_highest_saddle": [4.0, 2.4, 1.9, 1.6]}, "doubts": ["Some of these results are doubtful; see the notes after them."], "notes_on_the_results": {"doubts": ["At 100 °C and 1 bar a complex's free energy in ωB97M-V is 109 kJ/mol under both the free reactants' and the products'. So once collisions have cooled it the pair can be held there, and the products may come far more slowly than this rate, which counts only free reactants."]}, "run_times": ["search over shapes, conformers and spins, with the learned potential OrbMol-v2, 2 runs (27 to 28 atoms): 116 to 133 s each on 16 vCPUs (AMD EPYC).", "ωB97X-D3(BJ) relaxations and vibrations, and single points in four functionals, in PySCF, 3 runs (27 to 28 atoms): 2,602 to 4,356 s each on 16 vCPUs (AMD EPYC, Intel Xeon).", "ωB97X-D3(BJ) relaxations and vibrations, and single points in four functionals, in PySCF, 2 runs (1 to 2 atoms): 3 to 8 s each on 4 vCPUs (AMD EPYC).", "search over shapes, conformers and spins, with the learned potential OrbMol-v2 (2 atoms): 12 s on 4 vCPUs (Intel Xeon).", "search for a reaction's path, with the learned potential OrbMol-v2, 2 runs (29 atoms): 992 to 1,068 s each on 16 vCPUs (AMD EPYC).", "ωB97X-D3(BJ) saddle search and vibrations, and single points in four functionals, in PySCF (29 atoms): 4,479 s on 16 vCPUs (AMD EPYC).", "ωB97X-D3(BJ) relaxation of a complex, its vibrations, and single points in four functionals, in PySCF (29 atoms): 3,856 s on 16 vCPUs (AMD EPYC)."]}